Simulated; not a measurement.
{"material": "amorphous Mg₄₄Al₂₉Si₂₇ oxide", "family": "silicate, aluminate and oxynitride glasses", "design": {"Al": 29, "Mg": 44, "Sr": 0, "La": 0, "Y": 0, "Sc": 0, "Ta": 0, "Ti": 0, "nitrogen": 0}, "nominal_atomic_percent": {"Mg": 18.22, "Al": 12.01, "Si": 11.18, "O": 58.59}, "method": "One small cell of this glass, which a learned potential quenched from the melt. r²SCAN in the DFT code relaxed the atoms without spin, in a cell whose volume the potential had set, and HSE06 was run on the result. A gap lies between a cell's highest filled and lowest empty levels at Γ, so tail and defect states count. The formation energy is from the elements' crystals and O₂ and N₂ molecules, with no correction. The quench is many orders of magnitude faster than any real melt's, and the glass has no hydrogen or pores, so a deposited film may be denser or lighter. This composition may crystallise or unmix when it is really melted.", "check_against_measurements": "None of these values has been checked against measurements.", "atoms_in_the_cell": {"Al": 10, "Mg": 15, "O": 48, "Si": 9}, "shows_crystalline_order": false, "formation_energy_ev_per_atom": -2.97, "r2scan_gap_ev": 4.204, "hse06_gap_ev": 5.282, "relaxation": {"converged": true, "steps": 4, "energy_change_ev": -0.077, "largest_force_left_ev_per_angstrom": 0.058}, "structure_from_the_learned_potential": {"cubic_cell_side_angstrom": 10.006, "positions_angstrom": {"Al": [[3.281, 3.319, 2.642], [1.917, 9.915, 7.39], [4.533, 7.633, 5.548], [5.114, 5.347, 7.681], [5.642, 0.857, 2.735], [8.187, 1.923, 1.116], [1.297, 2.673, 0.442], [3.563, 5.302, 0.314], [7.83, 5.064, 3.784], [1.448, 7.472, 0.883]], "Mg": [[0.355, 9.89, 1.678], [3.618, 7.752, 8.663], [3.372, 0.23, 0.546], [6.96, 3.126, 6.559], [4.622, 0.678, 8.094], [9.805, 4.764, 1.618], [4.095, 1.896, 5.393], [8.076, 4.097, 9.075], [1.352, 5.208, 8.567], [8.277, 1.939, 4.159], [9.954, 4.761, 5.461], [8.746, 7.082, 9.826], [9.248, 9.64, 8.928], [9.671, 9.62, 5.039], [6.171, 5.846, 1.675]], "O": [[5.296, 3.451, 5.345], [9.08, 6.238, 4.308], [4.767, 5.876, 5.917], [6.036, 1.286, 6.855], [8.132, 3.751, 4.93], [0.182, 8.362, 0.163], [4.814, 9.505, 1.978], [6.554, 4.449, 7.887], [1.795, 1.199, 1.159], [0.98, 2.95, 6.054], [4.758, 2.31, 2.071], [9.562, 5.359, 9.588], [7.886, 0.324, 5.277], [2.32, 6.526, 9.759], [0.841, 8.738, 6.438], [6.169, 5.596, 3.809], [3.778, 4.686, 3.575], [4.323, 6.744, 1.422], [8.851, 0.483, 0.558], [2.659, 9.42, 8.873], [3.169, 0.839, 6.672], [3.644, 4.956, 8.538], [5.071, 4.412, 0.724], [3.093, 7.654, 6.641], [2.506, 8.556, 1.777], [0.925, 5.954, 6.795], [5.395, 0.715, 4.441], [0.153, 1.309, 4.149], [7.281, 1.489, 2.576], [7.838, 8.354, 8.444], [4.155, 7.8, 3.885], [9.84, 8.672, 3.325], [6.896, 7.215, 0.46], [0.657, 3.934, 3.694], [6.905, 2.698, 0.182], [4.387, 1.876, 9.625], [9.626, 2.949, 0.977], [0.388, 0.844, 7.703], [2.682, 2.266, 3.974], [1.514, 7.036, 4.541], [5.409, 6.973, 8.282], [5.793, 8.703, 6.057], [1.245, 3.134, 8.7], [8.825, 2.994, 7.573], [0.683, 6.458, 2.127], [2.448, 3.952, 1.152], [7.938, 4.944, 2.073], [5.304, 9.219, 9.248]], "Si": [[6.334, 0.166, 5.702], [1.571, 7.284, 6.141], [1.128, 2.568, 4.4], [0.226, 7.128, 3.54], [4.004, 8.089, 2.329], [5.31, 2.818, 0.517], [0.324, 2.465, 7.52], [4.966, 4.849, 4.626], [6.384, 8.02, 9.119]]}}, "structure_relaxed_by_dft": {"cubic_cell_side_angstrom": 10.006, "positions_angstrom": {"Al": [[3.278, 3.328, 2.657], [1.924, 9.932, 7.394], [4.54, 7.63, 5.565], [5.083, 5.315, 7.685], [5.66, 0.859, 2.734], [8.181, 1.921, 1.105], [1.278, 2.665, 0.466], [3.565, 5.294, 0.303], [7.826, 5.054, 3.786], [1.446, 7.472, 0.87]], "Mg": [[0.309, 9.873, 1.65], [3.656, 7.805, 8.674], [3.347, 0.256, 0.57], [6.966, 3.114, 6.555], [4.629, 0.679, 8.109], [9.767, 4.79, 1.565], [4.126, 1.883, 5.405], [8.056, 4.112, 9.063], [1.371, 5.191, 8.558], [8.299, 1.939, 4.166], [9.984, 4.767, 5.444], [8.758, 7.086, 9.771], [9.21, 9.649, 8.901], [9.674, 9.612, 5.034], [6.184, 5.859, 1.667]], "O": [[5.3, 3.452, 5.339], [9.09, 6.229, 4.299], [4.751, 5.866, 5.918], [6.031, 1.284, 6.847], [8.143, 3.75, 4.943], [0.184, 8.369, 0.151], [4.812, 9.517, 1.961], [6.535, 4.433, 7.874], [1.762, 1.189, 1.176], [0.969, 2.963, 6.082], [4.769, 2.328, 2.088], [9.566, 5.35, 9.571], [7.899, 0.324, 5.296], [2.34, 6.527, 9.758], [0.844, 8.743, 6.438], [6.167, 5.59, 3.81], [3.759, 4.702, 3.582], [4.345, 6.761, 1.445], [8.823, 0.483, 0.525], [2.671, 9.449, 8.879], [3.177, 0.849, 6.675], [3.61, 4.895, 8.524], [5.08, 4.431, 0.706], [3.092, 7.682, 6.644], [2.505, 8.552, 1.777], [0.934, 5.977, 6.801], [5.42, 0.703, 4.438], [0.173, 1.311, 4.178], [7.307, 1.473, 2.581], [7.848, 8.336, 8.409], [4.166, 7.84, 3.899], [9.824, 8.67, 3.315], [6.914, 7.172, 0.408], [0.673, 3.924, 3.72], [6.898, 2.707, 0.19], [4.384, 1.878, 9.637], [9.623, 2.951, 1.023], [0.391, 0.843, 7.708], [2.696, 2.266, 4.0], [1.509, 7.05, 4.538], [5.39, 6.928, 8.293], [5.788, 8.709, 6.081], [1.23, 3.123, 8.728], [8.815, 2.98, 7.601], [0.65, 6.466, 2.111], [2.44, 3.946, 1.159], [7.927, 4.944, 2.075], [5.313, 9.186, 9.206]], "Si": [[6.346, 0.16, 5.71], [1.582, 7.298, 6.135], [1.147, 2.569, 4.43], [0.225, 7.13, 3.532], [3.998, 8.102, 2.336], [5.306, 2.834, 0.518], [0.32, 2.461, 7.545], [4.964, 4.851, 4.621], [6.395, 7.989, 9.081]]}}, "run_times": ["a learned potential's quench at 7 K/ps in LAMMPS, 4 melts to a run, 4 runs (401 atoms): 4,574 to 5,986 s each on 4 vCPUs (AMD EPYC).", "a learned potential's quench of 6 small cells in LAMMPS (82 atoms): 294 s on 4 vCPUs (AMD EPYC).", "r²SCAN relaxation, 6 runs (82 atoms): 16 to 39 s each on 16 vCPUs (AMD EPYC, Intel Xeon).", "r²SCAN single point, 6 runs (82 atoms): 6 to 10 s each on 16 vCPUs (AMD EPYC, Intel Xeon).", "HSE06 single point, 6 runs (82 atoms): 19 to 45 s each on 16 vCPUs (AMD EPYC, Intel Xeon)."]}